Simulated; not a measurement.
{"formula": "Ca3Ir(CN)3", "space_group": "P6_3/m", "property": "Seebeck coefficient against doping and temperature", "of": {"carriers": "holes"}, "method": {"name": "Boltzmann equation at a constant relaxation time, on HSE06's bands with spin–orbit coupling, as our own script fitted them to its levels and r²SCAN's", "program": "The DFT code and BoltzTraP2 26.3.1", "known_error": "In our tests on 16 doped crystals with gaps under 1 eV in r²SCAN, it missed 66 measured coefficients by 20 μV/K in the median, and nine in ten by under 70."}, "notes": ["BoltzTraP2 interpolated the bands from 99 k-points that symmetry leaves distinct, and misses further points near the edges by about 1 meV.", "Each mass is that of one parabolic band with as many holes and the same conductivity or Seebeck coefficient.", "The values without an axis are for grains of all orientations side by side.", "While one sign of carrier conducts, the coefficient depends on how the relaxation time changes with energy, and not on its length. The second set of values has scattering in proportion to the density of states, which in doped crystals missed measurements by more, nearly always falling short, and sometimes had the wrong sign.", "Doping only moves the Fermi level in the static crystal's bands, which is crude at 10²¹ per cm³. Phonon drag and polarons are left out, and whether the crystal can be so doped or so heated isn't calculated."], "caution": "Some of these results are doubtful; see the notes after them.", "values": {"net_doping_per_cm3": [1e+18, 1e+19, 1e+20, 1e+21], "seebeck_coefficient_microvolt_per_K": {"300 K": [761, 562, 364, 164], "600 K": [797, 598, 400, 197], "900 K": [778, 609, 410, 207]}, "seebeck_coefficient_with_scattering_by_density_of_states_microvolt_per_K": {"300 K": [746, 547, 350, 157], "600 K": [795, 597, 398, 198], "900 K": [313, 608, 416, 214]}, "seebeck_coefficient_by_axis_microvolt_per_K": {"a": {"300 K": [755, 557, 358, 158], "600 K": [792, 594, 395, 192], "900 K": [772, 606, 407, 204]}, "c": {"300 K": [782, 583, 385, 187], "600 K": [812, 614, 415, 211], "900 K": [800, 618, 419, 215]}}, "conductivity_over_relaxation_time_1e18_per_ohm_m_s": {"300 K": [0.0096, 0.096, 0.96, 9.2], "600 K": [0.0078, 0.078, 0.77, 7.3], "900 K": [0.0063, 0.062, 0.62, 5.8]}, "conductivity_over_relaxation_time_by_axis_1e18_per_ohm_m_s": {"a": {"300 K": [0.011, 0.11, 1.1, 11], "600 K": [0.0089, 0.089, 0.88, 8.3], "900 K": [0.0071, 0.07, 0.69, 6.5]}, "c": {"300 K": [0.0059, 0.059, 0.59, 6.0], "600 K": [0.0055, 0.055, 0.55, 5.4], "900 K": [0.0047, 0.047, 0.47, 4.5]}}, "undoped_seebeck_coefficient_microvolt_per_K": {"900 K": -588}, "undoped_seebeck_coefficient_with_scattering_by_density_of_states_microvolt_per_K": {"900 K": -794}, "undoped_seebeck_coefficient_by_axis_microvolt_per_K": {"a": {"900 K": -618}, "c": {"900 K": -426}}, "undoped_conductivity_over_relaxation_time_1e18_per_ohm_m_s": {"900 K": 0.0022}, "undoped_conductivity_over_relaxation_time_by_axis_1e18_per_ohm_m_s": {"a": {"900 K": 0.0028}, "c": {"900 K": 0.0011}}, "undoped_carriers_of_each_sign_per_cm3": {"900 K": 5e+16}, "fermi_level_below_the_valence_band_top_eV": {"300 K": [-0.17, -0.11, -0.05, 0.02], "600 K": [-0.39, -0.27, -0.15, -0.02], "900 K": [-0.62, -0.44, -0.26, -0.07]}, "conductivity_mass_in_electron_masses": {"300 K": [2.9, 2.9, 2.9, 3.1], "600 K": [3.6, 3.6, 3.6, 3.8], "900 K": [4.5, 4.5, 4.6, 4.8]}, "seebeck_mass_in_electron_masses": {"300 K": [7.9, 7.9, 7.8, 7.0], "600 K": [5.2, 5.2, 5.2, 4.7], "900 K": [3.8, 3.8, 3.8, 3.4]}, "highest_power_factor_over_relaxation_time_1e10_W_per_m_K2_s": {"300 K": 25, "600 K": 28, "900 K": 25}, "doping_at_that_power_factor_per_cm3": {"300 K": 8e+20, "600 K": 1e+21, "900 K": 1e+21}, "seebeck_coefficient_at_that_power_factor_microvolt_per_K": {"300 K": 181, "600 K": 197, "900 K": 207}, "gap_of_these_bands_eV": 1.43}, "structure": {"cell": {"a": 8.564, "c": 5.067}, "sites": [["Ca", "6h", 0.3566, 0.0626, 0.25], ["Ir", "2c", "1/3", "2/3", 0.25], ["C", "6h", 0.1353, 0.7044, 0.25], ["N", "6h", 0.0185, 0.748, 0.25]], "relaxed_in": "r²SCAN", "starting_structure": "a guess, made by putting other elements into a known structure and scaling its cell"}, "ground_state": {"method": "r²SCAN", "program": "dft", "energy_above_hull_meV_per_atom": 13, "magnetic_order": "none"}, "notes_on_the_results": {"notes": ["The bands are r²SCAN's, corrected by a fit to HSE06's own levels at 36 k-points. Near the edges the fit misses a point that is left out of it by about 1 meV, on average.", "The bands have a gap of 1.43 eV, against a gap of 0.95 eV in r²SCAN with spin–orbit coupling.", "Within 0.3 eV of their top, the valence bands have maxima at K (2 valleys, shared by 2 bands). Valleys with a barrier of under 15 meV between them count as one.", "The undoped crystal's own electrons and holes change the coefficient by 10 μV/K or more up to 10¹⁸ per cm³ at 900 K, and the second set's often at heavier doping and lower temperature too. Those values hang on the gap, and on giving electrons and holes the same relaxation time.", "The undoped values hang on the gap, and the coefficient above all on the assumption that electrons and holes have the same relaxation time. At 900 K they hold only for a perfect crystal, since a real one's defects can outnumber so few carriers. At 900 K the coefficient can be tens of μV/K off, since the sums count no state over 18 kT from the Fermi level. At 300 and 600 K the gap is too wide for the sums to give them.", "The highest power factor is sought among the dopings of 10¹⁷ to 10²¹ per cm³ that give the coefficient the carriers' own sign, and leave the Fermi level within 0.5 eV of the gap. At 600 and 900 K it is still rising at one of those limits.", "The remaining notes are on the crystal's structure and ground state.", "At its size, the gap in r²SCAN is typically 20 to 40% too narrow, by our tests, and can be under half the real one."]}, "run_times": {"this_property": ["r²SCAN+SOC single point with band energies, 5 runs (20 atoms, 96 k-points): from 14 s (bands at 4 k-points) to 56 s (bands at 57 k-points) on 16 vCPUs (AMD EPYC), summing to 2.5 min.", "Gaussian-process model of a hybrid's correction to the bands, 3 runs: 1 s each on 4 vCPUs, summing to 3 s.", "HSE06+SOC single point with band energies, 3 runs (20 atoms, 16 k-points, light settings): from 69 s to 1.8 min (both of those: bands at 9 k-points) on 32 vCPUs (AMD EPYC), summing to 4.4 min.", "BoltzTraP2, band interpolation and Boltzmann transport (20 atoms, 5 bands, 99 irreducible k-points): 3 s on 4 vCPUs (AMD EPYC).", "BoltzTraP2, band interpolation and search for valleys (20 atoms, 5 bands, 99 irreducible k-points): 2 s on 4 vCPUs (Intel Xeon).", "Together these used 3.0 vCPU-hours."]}}